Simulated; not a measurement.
{"property": "energy of slip along a plane", "host": "Ge", "host_structure": "hexagonal-diamond", "slip": "slip by [0 0 0 1] on (1 0 -1 0)", "series": ["The slip by [0 0 0 1] on (1 0 -1 0) in hexagonal-diamond crystals", "Slip in hexagonal-diamond Ge"], "definition": "It's the generalised stacking-fault energy: the excess over the perfect crystal, for each unit of area, as the crystal above a plane slips on that below. Its highest value is the unstable fault energy, and isn't a dislocation's Peierls barrier. On the straight path the atoms and the cell relax only along the normal. Its second half mirrors its first. No atom relaxes along the vector, and the plane keeps its smallest cell, so a lower route may exist. Where the plane has unlike gaps between its layers of atoms, the curve is for one of them, which the structure shows.", "method": "r²SCAN, with plane waves and PAW, in a leaning periodic cell of 24 atoms with no vacuum, and one slip plane in its 21 Å. The learned potential PET-MAD mapped 187 shifts, up to 2.3 Å to either side of the straight path. It found no route over 4% lower, and r²SCAN's top fell by under 2% when it was shaken and freed sideways. The plane waves faded out smoothly about a cutoff of 360 eV, with Gaussian smearing of 0.05 eV, and energies are taken to zero width. It was relaxed on 7×4×1 k-points, and its energy is on 12×7×1. The DFT code's search for lower electronic states ran on each final structure, and included magnetic ones. HSE06, PBEsol and LDA repeated the highest points as single points on r²SCAN's structures, at 300, 300 and 300 eV. The structures were scaled by 1.000 for PBEsol and 0.990 for LDA, which brings the pure host to that functional's own volume. HSE06 took the coarser mesh, and its energies add r²SCAN's change from that to the finer one. There is no spin–orbit coupling, and no vibration or temperature. Neighbours are listed out to 2.99 Å, or to 1.22 times the nearest one's distance if that is more.", "known_errors": "The energy of slip hasn't been checked against measurements. Cells half as long again moved six curves' tops by 0.3% on average. A search on a wider grid, with about four times the points, found no lower unbroken path for any of 20 curves drawn at random.", "doubts": ["Some of these results are doubtful; see the notes after them."], "geometry_r2SCAN": {"vector_in_the_printed_cells_ang": [0.0, -6.604, 0.0], "its_length_ang": 6.604, "gap_between_the_atomic_planes_ang": 2.307}, "straight_path": {"highest_energy_mJ_per_m2": {"r2SCAN": 1260, "HSE06": 1338, "PBEsol": 1012, "LDA": 1054}, "agreement": "The methods agree on the sign. They span 326, or 28% of their mean size.", "its_share_of_the_vector": 0.23, "steepest_slope_r2SCAN_GPa": 12.78, "curve_r2SCAN": {"share_of_the_vector": [0.062, 0.125, 0.188, 0.23, 0.25, 0.312, 0.375, 0.438, 0.5], "energy_mJ_per_m2": [156, 590, 1075, 1260, 1187, 837, 537, 340, 271], "restoring_stress_GPa": [7.48, 12.77, 9.57, -3.01, -8.04, -8.07, -6.2, -3.26, -0.01], "expansion_along_the_normal_ang": [-0.01, 0.02, 0.03, -0.14, -0.14, -0.05, 0.03, 0.07, 0.08], "gap_on_the_mesh_eV": [0.54, 0.08, 0.0, 0.0, 0.0, 0.0, 0.07, 0.26, 0.23], "shortest_distance_across_the_plane_ang": ["Ge–Ge 2.40", "Ge–Ge 2.40", "Ge–Ge 2.47", "Ge–Ge 2.67", "Ge–Ge 2.70", "Ge–Ge 2.58", "Ge–Ge 2.52", "Ge–Ge 2.48", "Ge–Ge 2.47"]}, "at_the_highest_point_r2SCAN": {"on_the_coarser_mesh_mJ_per_m2": 1278, "nearest_inequivalent_atoms": [{"element": "Ge", "height_ang": -4.62, "neighbours_ang": "3 Ge at 2.436, 1 Ge at 2.474", "bader_charge_e": 0.01}, {"element": "Ge", "height_ang": -4.48, "neighbours_ang": "2 Ge at 2.465, 1 Ge at 2.474, 1 Ge at 2.485", "bader_charge_e": 0.0}, {"element": "Ge", "height_ang": -2.33, "neighbours_ang": "2 Ge at 2.400, 1 Ge at 2.435, 1 Ge at 2.478", "bader_charge_e": 0.02}, {"element": "Ge", "height_ang": -2.14, "neighbours_ang": "1 Ge at 2.478, 1 Ge at 2.485, 2 Ge at 2.497", "bader_charge_e": 0.01}, {"element": "Ge", "height_ang": -1.29, "neighbours_ang": "2 Ge at 2.400, 1 Ge at 2.502, 1 Ge at 2.670, 1 Ge at 2.820", "bader_charge_e": -0.04}, {"element": "Ge", "height_ang": -0.9, "neighbours_ang": "2 Ge at 2.497, 1 Ge at 2.502, 1 Ge at 2.820, 1 Ge at 2.955", "bader_charge_e": -0.01}], "cell_ang": [[3.997, 0.0, 0.0], [0.0, 6.604, 0.0], [0.0, -1.519, 20.632]], "atoms_ang": ["Ge 0.000 -0.010 1.228", "Ge 0.000 4.124 1.216", "Ge 1.998 3.292 2.351", "Ge 1.998 0.822 2.396", "Ge 1.998 -0.010 4.724", "Ge 1.998 4.124 4.648", "Ge 0.000 3.292 5.768", "Ge 0.000 0.822 5.902", "Ge 0.000 -0.010 8.244", "Ge 0.000 4.124 8.056", "Ge 1.998 3.292 9.094", "Ge 1.998 0.822 9.489", "Ge 1.998 5.076 11.279", "Ge 1.998 2.605 11.674", "Ge 0.000 1.773 12.711", "Ge 0.000 -0.697 12.523", "Ge 0.000 5.076 14.865", "Ge 0.000 2.605 14.999", "Ge 1.998 1.773 16.120", "Ge 1.998 -0.697 16.044", "Ge 1.998 5.076 18.371", "Ge 1.998 2.605 18.417", "Ge 0.000 1.773 19.551", "Ge 0.000 -0.697 19.539"]}}, "perfect_crystal_r2SCAN": {"space_group": "P6_3/mmc (194)", "unstrained_cell_to_which_the_indices_refer": {"a_ang": 3.997, "b_ang": 3.997, "c_ang": 6.604, "alpha": 90.0, "beta": 90.0, "gamma": 120.0}, "bulk_modulus_at_fixed_shape_and_sites_GPa": 72, "unstrained_gap_eV": 0.1, "atoms": [{"element": "Ge", "neighbours_ang": "3 Ge at 2.453, 1 Ge at 2.470", "bader_charge_e": 0.0}]}, "notes_on_the_results": {"doubts": ["In HSE06 the DFT code warned of gap_may_close. That is a numerical caution on a cell with little or no gap, and not a finding."]}, "run_times": ["r²SCAN relaxation of the perfect crystal, in the DFT code (4 atoms): 14 s on 8 vCPUs (AMD EPYC).", "a search of paths of slip on the learned potential PET-MAD (16 atoms): 43 s on 16 vCPUs (AMD EPYC).", "r²SCAN single points of the perfect crystal, in the DFT code (24 atoms): 31 s on 8 vCPUs (AMD EPYC).", "r²SCAN relaxations and single points along a slip, in the DFT code, 3 runs (24 atoms): 117 to 903 s each on 16 vCPUs (AMD EPYC 9755, Intel Xeon 6975P-C, Intel Xeon Platinum 8488C).", "HSE06 single points on r²SCAN's structures, in the DFT code (24 atoms): 313 s on 16 vCPUs (AMD EPYC 9755).", "PBEsol search for the perfect crystal's volume, in the DFT code (4 atoms): 8 s on 8 vCPUs (Intel Xeon).", "PBEsol single points on r²SCAN's structures, in the DFT code (24 atoms): 51 s on 16 vCPUs (Intel Xeon 6975P-C).", "LDA search for the perfect crystal's volume, in the DFT code (4 atoms): 8 s on 8 vCPUs (Intel Xeon).", "LDA single points on r²SCAN's structures, in the DFT code (24 atoms): 37 s on 16 vCPUs (Intel Xeon 6975P-C)."]}